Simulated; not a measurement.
{"property": "local vibrational modes of a defect", "host": "cubic BN", "formula": "BN", "defect": "C on a site of N paired with a vacancy of N", "symbol": "C_N–v_N", "charge": "+2", "space_group_of_the_host": "F-43m", "series": ["Local modes of C on a site of N paired with another defect, in cubic BN", "Local modes of C_N–v_N in cubic BN, by charge", "Local modes of C_N–v_N(+2) across hosts"], "method": "Every value is calculated by DFT, and not measured, in the plane-wave PAW program VASP 6.6.1, and is in the meta-GGA r²SCAN unless it's under another method's name. The cell has 96 sites, on the lattice of r²SCAN in our DFT code, with one mean-value k-point, a cutoff of 500 eV and the PAW files B_GW, C_GW_new and N_GW_new. Its charge has a uniform background, and its forces no correction for that. Each run began with a rough one in PBEsol, from neutral atoms, whose mismatch in charge can set off a BRMIX warning there. The form and spin that it starts from were the lowest at this charge in HSE06, in a search of many sites, shapes and spins in our DFT code, on an earlier build, in which this charge is stable for some Fermi levels. That leaves out states whose carrier spreads into the host's bands. Such a search misses a lower form in about 4% of cases. r²SCAN relaxed that start, and moved the light atom (C#1) by ±0.02 Å along three axes. The other force constants began as the perfect supercell's in r²SCAN, with guessed springs for new bonds. Those that a local mode needs were then calculated, by further moves along it, until at least 95% of it lay along calculated moves. That analysis is by our own code. To compare methods, the screened hybrid HSE06 and the GGAs PBEsol and RPBE were each set to relax the defect in that cell, and to move it there along the highest of those modes, up to three (only the highest of a degenerate set), allowing for a small change in their shape. All keep that one lattice. Each method's own would change its values. There is no dispersion term, spin–orbit coupling, temperature or zero-point expansion of the lattice.", "lab_check": "For modes of heavier atoms, r²SCAN passed a check against 45 measured lines in semiconductors, with none in an oxide. It found no mode for one. Its harmonic values of the rest were 2.0% off on average and 9% at worst, and its changes between defects in one host were 8% off, with the right sign in 269 of the 270 that were over 3%. HSE06 was about 2% off, and PBEsol and RPBE 3 to 4% too low. Over both H and heavier atoms, 45 isotope shifts were 4.6% off. Most of the measured lines were read in abstracts, reviews and tables, and no mode in a gap of the host's bands was among them.", "known_error": "In 95 defects in oxides, nitrides and other crystals with wide gaps, a cell of about twice this size changed local modes by 0.5% on average and 2.6% at most, but for one that relaxed otherwise. A 2×2×2 k-mesh changed those of about 120 defects by 0.2% on average and 3% at most. Harder PAW files at 950 eV changed 115 defects' modes by 0.5% on average and 7% at most. Moving every atom changed three defects' by at most 0.2%. A mode near a band's edge can count as local in one cell and not in another, and one can be missed if it's weakly localised, above all in a gap, or if it lies mostly on a displaced neighbour. Under 1,000 cm⁻¹ HSE06's values, which come from its forces, are now and then rough. ", "definitions": "A local mode here lies outside the perfect crystal's phonon bands (over 1% above their top, or in a gap and 2.5% clear of them), and has at least 30% of its kinetic energy on the light atoms and their neighbours. The defect's other atoms may have modes of their own, which are given apart, and only where they were calculated and lie over 2% above the bands. The point group is that of the atoms within about 3 Å of the defect, to 0.05 Å. Modes that it makes degenerate are given as one, at their mean, since the cell's shape and its k-points can split them, and can lower the point group too. Wavenumbers are harmonic unless they're called anharmonic, and are for each element's commonest isotope. Whether a mode shows in infrared absorption or Raman scattering isn't calculated. A light atom's force constants and own wavenumbers are with every other atom held, along its three principal axes, and aren't lines of a spectrum. Its quartiles are those of the wavenumbers among which its kinetic energy along that axis is shared once all atoms move. Inside the host's bands these are rough, since they rest mostly on the perfect crystal's force constants, and are no sharp lines. A small v is a vacancy.", "structure_in_r²SCAN": {"shape": "One C lies on a 4-fold site of N, with 4 B at 1.48 to 1.63 Å. A 4-fold site of N is empty, 2.50 Å from the C.", "point_group": "Cs", "atoms_Å": {"C#1": "0.000 0.000 0.000", "B#2": "0.677 1.129 -0.673", "B#3": "0.873 -0.865 0.952", "B#4": "-0.956 -0.867 -0.869", "B#5": "-0.940 0.948 0.943"}, "largest_force_left_eV/Å": 0.008}, "electrons_in_r²SCAN": {"net_spin_μB": 0, "least_gap_within_one_spin_at_the_k_point_eV": 2.27, "energies_of_other_net_spins_above_it_unrelaxed_eV": {"2 μB": 2.2}}, "top_of_the_host's_phonon_bands_in_r²SCAN": "1312 cm⁻¹, from the force constants of a perfect cell of 216 sites. Those lack the long-range field of the longest longitudinal optical waves, which may lie higher, or in a gap. Without that field a gap among the optical bands can also close, and a mode in it then isn't listed.", "local_modes": [{"r²SCAN_wavenumber_cm⁻¹": 1386, "degeneracy": 1, "lies": "6% above the host's phonon bands, but so near them that the longest longitudinal optical waves, which the cell lacks, may reach it", "motion": "It mainly stretches B#2–C#1.", "shares_of_its_kinetic_energy": {"C#1": 0.4, "B#2": 0.4}, "moves_for_a_longest_of_1": {"C#1": "-0.31 -0.85 0.32", "B#2": "0.40 0.83 -0.39", "B#3": "-0.03 0.18 -0.08", "B#4": "0.07 0.16 0.02", "B#5": "-0.02 0.13 0.02"}, "changes_of_bonds_with_those_moves": {"C#1–B#2": 1.93, "C#1–B#3": -0.67, "C#1–B#4": -0.63, "C#1–B#5": 0.23}, "direction_of_C#1's_move": "27° from a ⟨111⟩ direction", "isotopes_in_r²SCAN": [{"change": "¹³C in place of ¹²C at C#1", "wavenumber_cm⁻¹": 1365, "shift_cm⁻¹": -20.4}, {"change": "¹⁰B in place of ¹¹B at B#2", "wavenumber_cm⁻¹": 1414, "shift_cm⁻¹": 28.8}], "by_method_cm⁻¹": {"r²SCAN": 1386, "HSE06": 1400, "PBEsol": 1368, "RPBE": 1381}, "methods'_range_as_%_of_their_mean": 2.3}], "light_atoms_in_r²SCAN": [{"atom": "C#1", "neighbours_Å": {"B#2": 1.479, "B#3": 1.554, "B#4": 1.556, "B#5": 1.635}, "principal_axes": [{"axis": "-0.28 -0.91 0.30", "force_constant_eV/Å²": 53.9, "own_wavenumber_cm⁻¹": 1106, "quartiles_cm⁻¹": [690, 1190, 1390]}, {"axis": "0.72 0.01 0.69", "force_constant_eV/Å²": 46.1, "own_wavenumber_cm⁻¹": 1023, "quartiles_cm⁻¹": [700, 1140, 1230]}, {"axis": "-0.63 0.41 0.65", "force_constant_eV/Å²": 27.2, "own_wavenumber_cm⁻¹": 785, "quartiles_cm⁻¹": [590, 780, 920]}]}], "bonds_by_method_Å": {"C#1–B#2": {"r²SCAN": 1.479, "HSE06": 1.48, "PBEsol": 1.482, "RPBE": 1.48}}, "host_crystal": {"primitive_cell_Å": ["1.8049 -1.8049 0.0000", "-1.8049 0.0000 -1.8049", "1.8049 1.8049 0.0000"], "supercell_matrices": {"96 sites": [[2, -2, 0], [4, 3, 3], [-2, 1, 3]]}}, "run_times": ["r²SCAN relaxation, force constants and local modes, in VASP, in the small cell (95 atoms): 773 s on 16 vCPUs (AMD EPYC).", "HSE06 relaxation and displacements, in VASP, in the small cell (95 atoms): 935 s on 16 vCPUs (AMD EPYC).", "PBEsol relaxation and displacements, in VASP, in the small cell (95 atoms): 167 s on 16 vCPUs (AMD EPYC).", "RPBE relaxation and displacements, in VASP, in the small cell (95 atoms): 112 s on 16 vCPUs (AMD EPYC).", "r²SCAN single point at another spin, in VASP, in the small cell (95 atoms): 139 s on 16 vCPUs (AMD EPYC)."]}